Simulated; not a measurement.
{"formula": "La3Cr2C6", "space_group": "P6_3/m", "property": "orbital make-up of the electronic states", "method": {"name": "r²SCAN, with Löwdin's projections of the states", "program": "our DFT code", "known_error": "In our tests on 61 crystals, our DFT code and VASP agreed within 0.05 eV on a centre and 1 point on a share nine times in ten, but another choice of orbitals often changes a share by 10 to 60% of itself, and typically moves a centre by 0.1 eV, or by 0.3 for an early metal's d and 0.7 for a metal's p."}, "notes": ["Our DFT code projects the states on free atoms' orbitals, made orthogonal by Löwdin's method, and our own script averages over energy, so counts and shares are approximate.", "A shell's centre is the mean energy of the middle 80% of its filled states, over all its element's atoms, and its marks are the means around their 10% and 90% points. Its count includes its share of the bonds, so a formally empty shell has one too.", "The shares of the highest filled and the lowest empty state are means over any states that are degenerate with them. Those within 0.3 eV can differ, since a flatter band nearby can outweigh that state.", "The rest of the states lies in shells that aren't named, such as most elements' outer s, or in no orbital, as between the atoms. Most metals' empty p shells aren't projected on, so their neighbours' counts and shares take in part of that weight.", "The d shell of La is wide enough to take in part of the neighbours' states, so its weight in the filled states can be too high.", "The f shell of La is empty in the free atom, so its count is mixed in from other states, and its weight in the filled states depends much on the projection.", "r²SCAN puts the empty f levels of La too low, so their share of the lowest empty states can be too high.", "The remaining notes are on the crystal's structure and ground state.", "r²SCAN can choose the wrong magnetic order, or give one to a crystal that really has none."], "caution": "The crystal's structure or ground state is in some doubt; see the notes after the results.", "structure": {"cell": {"a": 8.386, "c": 5.341}, "sites": [["La", "6h", 0.3901, 0.0818, 0.25], ["Cr", "2b", 0, 0, 0], ["Cr", "2c", "1/3", "2/3", 0.25], ["C", "6h", 0.0489, 0.8166, 0.25], ["C", "6h", 0.1504, 0.7291, 0.25]], "relaxed_in": "r²SCAN", "starting_structure": "a guess, made by putting other elements into another crystal's structure, and relaxing or resizing it with learned potentials"}, "values": {"filled_shells": {"La 5d": {"electrons_per_atom": 1.9, "centre_eV": -3.02, "lower_mark_eV": -9.6, "upper_mark_eV": -0.4}, "La 4f": {"electrons_per_atom": 0.2, "centre_eV": -1.96, "lower_mark_eV": -5.9, "upper_mark_eV": -0.2}, "Cr 3d": {"electrons_per_atom": 4.9, "centre_eV": -2.12, "lower_mark_eV": -5.8, "upper_mark_eV": -0.4}, "C 2p": {"electrons_per_atom": 3.1, "centre_eV": -4.38, "lower_mark_eV": -9.7, "upper_mark_eV": -1.1}}, "shares_within_0.3_eV_of_the_valence_band_top_percent": {"Cr 3d": 40, "C 2p": 27, "La 5d": 20, "La 4f": 4, "the rest": 9}, "shares_within_0.3_eV_of_the_conduction_band_bottom_percent": {"Cr 3d": 37, "C 2p": 27, "La 5d": 23, "La 4f": 7, "the rest": 5}, "shares_of_the_highest_filled_state_percent": {"C 2p": 32, "Cr 3d": 25, "La 5d": 24, "La 4f": 6, "the rest": 13}, "shares_of_the_lowest_empty_state_percent": {"Cr 3d": 35, "C 2p": 30, "La 5d": 22, "La 4f": 8, "the rest": 6}}, "ground_state": {"method": "r²SCAN", "program": "our DFT code", "energy_above_hull_meV_per_atom": 0, "magnetic_order": "antiferromagnetic"}, "notes_on_the_results": {"notes": ["Energies are from the valence-band top, and states are counted down to −12 eV, or −17 for La 5d, Cr 3d and C 2p. A shell may have gaps between its marks, so its centre is a mean and needn't be a level. Weight in a distant band can pull a mark far out, and the centre too.", "The remaining notes are on the crystal's structure and ground state.", "A non-collinear magnetic order, of which none was calculated, is likely to be lower.", "Calculated moments can open a gap as narrow as this crystal's in one that is really a metal, as r²SCAN's do in TaSe₂, though a real gap may also be wider."]}, "run_times": {"this_property": ["Our DFT code, r²SCAN single point with density of states (44 atoms, 72 k-points, 308-point k-mesh for the density of states, spin-polarised): 6.8 min on 16 vCPUs (AMD EPYC)."]}}